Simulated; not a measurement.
{"formula": "Lu7YO12", "space_group": "I2_12_12_1", "property": "effective masses", "method": {"name": "r²SCAN without spin–orbit coupling or phonons, as the bare bands' conductivity masses, averaged over each edge's carriers at 300 K", "program": "The DFT code and BoltzTraP2 26.3.1", "known_error": "We have no test on bands as narrow as its holes', whose masses depend strongly on the functional, and whose real carriers often hop as small polarons, while in our tests the electrons' masses of 12 semiconductors were 8% off HSE06's."}, "notes": ["A carrier's mass is the harmonic mean over directions.", "The distance to the next band is the least at one k-point, among the states within 0.1 eV of the edge.", "r²SCAN puts lutetium's filled 4f level too high, so it may form the valence top here or mix into it, where a real crystal's doesn't.", "The remaining notes are on the crystal's structure and ground state.", "The gap in r²SCAN is typically 20 to 30% too narrow, by our tests."], "values": {"electron_mass_mₑ": 0.46, "electron_masses_by_direction_mₑ": {"along a": 0.46, "along b": 0.47, "along c": 0.47}, "electron_density_of_states_mass_mₑ": 0.45, "effective_density_of_conduction_states_at_300_K_per_cm3": 7.7e+18, "conduction_bottom_at": "Γ", "distance_to_the_next_conduction_band_eV": 0.87, "hole_mass_mₑ": 4.1, "hole_masses_by_direction_mₑ": {"along b": 3.8, "along a": 3.9, "along c": 4.9}, "hole_density_of_states_mass_mₑ": 5.9, "effective_density_of_valence_states_at_300_K_per_cm3": 3.6e+20, "valence_top_at": "Γ", "distance_to_the_next_valence_band_eV": 0.0}, "structure": {"cell": {"a": 10.386, "b": 10.392, "c": 10.393}, "sites": [["Lu", "4a", 0.2159, 0, 0.25], ["Lu", "4a", 0.718, 0, 0.25], ["Lu", "4b", 0.25, 0.2831, 0], ["Lu", "4b", 0.25, 0.7843, 0], ["Lu", "4c", 0, 0.25, 0.2169], ["Lu", "8d", 0.0008, 0.4998, 0.4985], ["Y", "4c", 0, 0.25, 0.7176], ["O", "8d", 0.0972, 0.1418, 0.3698], ["O", "8d", 0.0993, 0.3604, 0.8722], ["O", "8d", 0.1296, 0.4019, 0.1426], ["O", "8d", 0.1312, 0.0945, 0.6393], ["O", "8d", 0.1413, 0.1302, 0.0976], ["O", "8d", 0.1431, 0.3704, 0.5971]], "relaxed_in": "r²SCAN", "starting_structure": "a guess, made by putting other elements into another crystal's structure, and relaxing or resizing it with learned potentials"}, "ground_state": {"method": "r²SCAN", "program": "dft", "energy_above_hull_meV_per_atom": 2, "magnetic_order": "none"}, "notes_on_the_results": {"notes": ["Two bands meet at the valence top."]}, "run_times": {"this_property": ["r²SCAN single point with band energies, 8 runs (40 atoms, 3×3×3 k-mesh): from 22 s (bands at 4 k-points) to 3.5 min (bands at 160 k-points) on 16 vCPUs (AMD EPYC), summing to 18 min.", "r²SCAN single point with band energies (40 atoms, 3×3×3 k-mesh, bands at 1 k-point): 53 s on 4 vCPUs (AMD EPYC).", "BoltzTraP2, band interpolation and Boltzmann transport (40 atoms, 15 bands, 250 irreducible k-points): 13 s on 4 vCPUs (AMD EPYC).", "Together these used 4.8 vCPU-hours."]}}